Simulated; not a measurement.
{"formula": "La2YSbO7", "space_group": "Imma", "property": "infrared spectrum", "method": {"name": "r²SCAN, from the harmonic vibrations at Γ and the Born charges", "program": "dft", "known_error": "In our tests of r²SCAN on 200 measured infrared and Raman lines of 41 crystals, half of the frequencies were within 1.6% and nine in ten within 7%, soft ones worst, but no intensity was compared with a measurement."}, "notes": ["By symmetry, the optical modes are 6Ag + 3B1g + 6B2g + 6B3g, seen in Raman spectra alone; 13B1u + 11B2u + 11B3u, seen in infrared spectra alone; and 7Au, seen in neither.", "Only a few kinds of bond are examined in naming a mode's motion, so it may also stretch others.", "The lines are at their harmonic, transverse frequencies. Stability away from Γ wasn't calculated. Intensities are areas, averaged over directions and for a mole of the formula as it's written. A relative one has the largest as 100, and is null where symmetry forbids the line. Brackets give the direction of the field that is absorbed. Only the main shares of the kinetic energy are given.", "The values leave out spin–orbit coupling.", "The remaining notes are on the crystal's structure and ground state.", "The gap in r²SCAN is typically 20 to 30% too narrow, by our tests."], "structure": {"cell": {"a": 7.644, "b": 7.741, "c": 10.881}, "sites": [["La", "4a", 0, 0, 0], ["La", "4c", 0.25, 0.25, 0.25], ["Y", "4d", 0.25, 0.25, 0.75], ["Sb", "4b", 0, 0, 0.5], ["O", "4e", 0, 0.25, 0.1296], ["O", "4e", 0, 0.25, 0.4436], ["O", "4e", 0, 0.25, 0.857], ["O", "16j", 0.1899, 0.0252, 0.6231]], "relaxed_in": "r²SCAN", "starting_structure": "a guess, made by putting other elements into another crystal's structure, and relaxing or resizing it with learned potentials"}, "values": {"infrared_active_lines": 35, "strongest_line_cm-1": 347, "its_intensity_km_per_mol": 1445, "total_intensity_km_per_mol": 9569, "highest_polar_longitudinal_frequency_cm-1": 700, "lines": [{"frequency_cm-1": 32, "symmetry": "B3u (∥ a)", "relative_intensity": 0, "raman_active": false, "kinetic_energy": "La 97%"}, {"frequency_cm-1": 63, "symmetry": "Au", "relative_intensity": null, "raman_active": false, "kinetic_energy": "La 98%"}, {"frequency_cm-1": 83, "symmetry": "B2u (∥ b)", "relative_intensity": 0, "raman_active": false, "kinetic_energy": "La 96%"}, {"frequency_cm-1": 84, "symmetry": "B3u (∥ a)", "relative_intensity": 8, "raman_active": false, "kinetic_energy": "La 44%, Y 33%"}, {"frequency_cm-1": 94, "symmetry": "B1u (∥ c)", "relative_intensity": 4, "raman_active": false, "kinetic_energy": "La 76%, Y 15%"}, {"frequency_cm-1": 97, "symmetry": "B1u (∥ c)", "relative_intensity": 5, "raman_active": false, "kinetic_energy": "La 44%, Sb 29%, O 17%"}, {"frequency_cm-1": 99, "symmetry": "Au", "relative_intensity": null, "raman_active": false, "kinetic_energy": "La 73%, Y 16%"}, {"frequency_cm-1": 115, "symmetry": "B2u (∥ b)", "relative_intensity": 3, "raman_active": false, "kinetic_energy": "La 48%, Sb 34%"}, {"frequency_cm-1": 127, "symmetry": "B3u (∥ a)", "relative_intensity": 18, "raman_active": false, "kinetic_energy": "La 61%, Y 20%, O 17%"}, {"frequency_cm-1": 139, "symmetry": "B1u (∥ c)", "relative_intensity": 8, "raman_active": false, "kinetic_energy": "La 84%"}, {"frequency_cm-1": 142, "symmetry": "B2u (∥ b)", "relative_intensity": 7, "raman_active": false, "kinetic_energy": "La 62%, Sb 19%"}, {"frequency_cm-1": 143, "symmetry": "Au", "relative_intensity": null, "raman_active": false, "kinetic_energy": "Sb 51%, O 38%"}, {"frequency_cm-1": 155, "symmetry": "B2u (∥ b)", "relative_intensity": 1, "raman_active": false, "kinetic_energy": "Sb 47%, La 26%, O 15%"}, {"frequency_cm-1": 155, "symmetry": "B3u (∥ a)", "relative_intensity": 8, "raman_active": false, "kinetic_energy": "La 32%, Y 30%, Sb 25%"}, {"frequency_cm-1": 164, "symmetry": "B3u (∥ a)", "relative_intensity": 12, "raman_active": false, "kinetic_energy": "Y 79%, O 16%"}, {"frequency_cm-1": 172, "symmetry": "B1u (∥ c)", "relative_intensity": 4, "raman_active": false, "kinetic_energy": "O 33%, Y 30%, Sb 23%"}, {"frequency_cm-1": 176, "symmetry": "Au", "relative_intensity": null, "raman_active": false, "kinetic_energy": "Y 57%, O 21%, La 20%"}, {"frequency_cm-1": 182, "symmetry": "B2g", "relative_intensity": null, "raman_active": true, "kinetic_energy": "O 100%"}, {"frequency_cm-1": 193, "symmetry": "B1g", "relative_intensity": null, "raman_active": true, "kinetic_energy": "O 100%"}, {"frequency_cm-1": 207, "symmetry": "B2g", "relative_intensity": null, "raman_active": true, "kinetic_energy": "O 100%"}, {"frequency_cm-1": 212, "symmetry": "B2u (∥ b)", "relative_intensity": 22, "raman_active": false, "kinetic_energy": "O 45%, Sb 31%, Y 19%"}, {"frequency_cm-1": 217, "symmetry": "B1u (∥ c)", "relative_intensity": 26, "raman_active": false, "kinetic_energy": "O 45%, Y 40%"}, {"frequency_cm-1": 244, "symmetry": "B1u (∥ c)", "relative_intensity": 0, "raman_active": false, "kinetic_energy": "La 61%, Sb 16%, O 16%"}, {"frequency_cm-1": 252, "symmetry": "B3u (∥ a)", "relative_intensity": 1, "raman_active": false, "kinetic_energy": "O 94%"}, {"frequency_cm-1": 252, "symmetry": "Ag", "relative_intensity": null, "raman_active": true, "kinetic_energy": "O 100%"}, {"frequency_cm-1": 268, "symmetry": "B1u (∥ c)", "relative_intensity": 0, "raman_active": false, "kinetic_energy": "Sb 43%, La 27%, Y 20%"}, {"frequency_cm-1": 268, "symmetry": "B2u (∥ b)", "relative_intensity": 27, "raman_active": false, "kinetic_energy": "O 83%"}, {"frequency_cm-1": 281, "symmetry": "B1u (∥ c)", "relative_intensity": 29, "raman_active": false, "kinetic_energy": "O 91%"}, {"frequency_cm-1": 289, "symmetry": "B3g", "relative_intensity": null, "raman_active": true, "kinetic_energy": "O 100%"}, {"frequency_cm-1": 290, "symmetry": "B2u (∥ b)", "relative_intensity": 71, "raman_active": false, "kinetic_energy": "O 84%"}, {"frequency_cm-1": 300, "symmetry": "B3u (∥ a)", "relative_intensity": 2, "raman_active": false, "kinetic_energy": "O 95%"}, {"frequency_cm-1": 303, "symmetry": "Au", "relative_intensity": null, "raman_active": false, "kinetic_energy": "O 95%"}, {"frequency_cm-1": 304, "symmetry": "B1u (∥ c)", "relative_intensity": 65, "raman_active": false, "kinetic_energy": "O 44%, Y 41%"}, {"frequency_cm-1": 319, "symmetry": "B2u (∥ b)", "relative_intensity": 8, "raman_active": false, "kinetic_energy": "O 81%"}, {"frequency_cm-1": 338, "symmetry": "B1g", "relative_intensity": null, "raman_active": true, "kinetic_energy": "O 100%"}, {"frequency_cm-1": 340, "symmetry": "B2u (∥ b)", "relative_intensity": 63, "raman_active": false, "kinetic_energy": "O 67%, Y 17%"}, {"frequency_cm-1": 344, "symmetry": "Ag", "relative_intensity": null, "raman_active": true, "kinetic_energy": "O 100%"}, {"frequency_cm-1": 345, "symmetry": "B3g", "relative_intensity": null, "raman_active": true, "kinetic_energy": "O 100%"}, {"frequency_cm-1": 347, "symmetry": "B3u (∥ a)", "relative_intensity": 100, "raman_active": false, "kinetic_energy": "O 71%, Sb 16%"}, {"frequency_cm-1": 354, "symmetry": "B3g", "relative_intensity": null, "raman_active": true, "kinetic_energy": "O 100%"}, {"frequency_cm-1": 366, "symmetry": "Au", "relative_intensity": null, "raman_active": false, "kinetic_energy": "O 47%, Sb 33%, Y 16%"}, {"frequency_cm-1": 366, "symmetry": "B1u (∥ c)", "relative_intensity": 1, "raman_active": false, "kinetic_energy": "O 84%"}, {"frequency_cm-1": 384, "symmetry": "Ag", "relative_intensity": null, "raman_active": true, "kinetic_energy": "O 100%"}, {"frequency_cm-1": 386, "symmetry": "B3u (∥ a)", "relative_intensity": 11, "raman_active": false, "kinetic_energy": "O 73%, Sb 19%"}, {"frequency_cm-1": 388, "symmetry": "B1u (∥ c)", "relative_intensity": 24, "raman_active": false, "kinetic_energy": "O 62%, Sb 32%"}, {"frequency_cm-1": 392, "symmetry": "B2g", "relative_intensity": null, "raman_active": true, "kinetic_energy": "O 100%"}, {"frequency_cm-1": 426, "symmetry": "B1u (∥ c)", "relative_intensity": 4, "raman_active": false, "kinetic_energy": "O 77%, Sb 20%"}, {"frequency_cm-1": 450, "symmetry": "B3u (∥ a)", "relative_intensity": 18, "raman_active": false, "kinetic_energy": "O 93%"}, {"frequency_cm-1": 476, "symmetry": "B3g", "relative_intensity": null, "raman_active": true, "kinetic_energy": "O 100%"}, {"frequency_cm-1": 477, "symmetry": "Ag", "relative_intensity": null, "raman_active": true, "kinetic_energy": "O 100%"}, {"frequency_cm-1": 483, "symmetry": "B2g", "relative_intensity": null, "raman_active": true, "kinetic_energy": "O 100%"}, {"frequency_cm-1": 509, "symmetry": "Ag", "relative_intensity": null, "raman_active": true, "kinetic_energy": "O 100%"}, {"frequency_cm-1": 532, "symmetry": "B2g", "relative_intensity": null, "raman_active": true, "kinetic_energy": "O 100%"}, {"frequency_cm-1": 541, "symmetry": "B1g", "relative_intensity": null, "raman_active": true, "kinetic_energy": "O 100%", "motion": "stretches Sb–O"}, {"frequency_cm-1": 555, "symmetry": "B3g", "relative_intensity": null, "raman_active": true, "kinetic_energy": "O 100%", "motion": "stretches Sb–O"}, {"frequency_cm-1": 578, "symmetry": "B1u (∥ c)", "relative_intensity": 49, "raman_active": false, "kinetic_energy": "O 92%", "motion": "stretches Sb–O"}, {"frequency_cm-1": 583, "symmetry": "B2u (∥ b)", "relative_intensity": 18, "raman_active": false, "kinetic_energy": "O 90%", "motion": "stretches Sb–O"}, {"frequency_cm-1": 604, "symmetry": "B3u (∥ a)", "relative_intensity": 35, "raman_active": false, "kinetic_energy": "O 93%", "motion": "stretches Sb–O"}, {"frequency_cm-1": 630, "symmetry": "Au", "relative_intensity": null, "raman_active": false, "kinetic_energy": "O 93%", "motion": "stretches Sb–O"}, {"frequency_cm-1": 658, "symmetry": "B2g", "relative_intensity": null, "raman_active": true, "kinetic_energy": "O 100%", "motion": "stretches Sb–O"}, {"frequency_cm-1": 677, "symmetry": "B2u (∥ b)", "relative_intensity": 9, "raman_active": false, "kinetic_energy": "O 97%", "motion": "stretches Sb–O"}, {"frequency_cm-1": 702, "symmetry": "Ag", "relative_intensity": null, "raman_active": true, "kinetic_energy": "O 100%", "motion": "stretches Sb–O"}, {"frequency_cm-1": 739, "symmetry": "B3g", "relative_intensity": null, "raman_active": true, "kinetic_energy": "O 100%", "motion": "stretches Sb–O"}]}, "ground_state": {"method": "r²SCAN", "program": "dft", "energy_above_hull_meV_per_atom": 0, "magnetic_order": "none"}, "notes_on_the_results": {"notes": ["The Born charges, as means over directions and each element's atoms, are 4.10 for La, 3.91 for Y, 4.87 for Sb and −2.43 for O. A line's dipole needn't follow from the mean Born charges, since their principal values run from −3.18 to −1.62 for O."]}, "run_times": {"this_property": ["r²SCAN DFPT Γ-point phonons, permittivity and Born charges with their ground state (22 atoms, 3×3×3 k-mesh, further k-points of its own for the field's response): 54 s on 16 vCPUs (AMD EPYC)."]}}